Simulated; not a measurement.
{"formula": "Ba8Pt3Si43", "space_group": "R32", "property": "orbital make-up of the electronic states", "method": {"name": "r²SCAN, with Löwdin's projections of the states", "program": "our DFT code", "known_error": "In our tests on 61 crystals, our DFT code and VASP agreed within 0.05 eV on a centre and 1 point on a share nine times in ten, but another choice of orbitals often changes a share by 10 to 60% of itself, and typically moves a centre by 0.1 eV, or by 0.3 for an early metal's d and 0.7 for a metal's p."}, "notes": ["Our DFT code projects the states on free atoms' orbitals, made orthogonal by Löwdin's method, and our own script averages over energy, so counts and shares are approximate.", "A shell's centre is the mean energy of the middle 80% of its filled states, over all its element's atoms, and its marks are the means around their 10% and 90% points. Its count includes its share of the bonds, so a formally empty shell has one too.", "Energies are from the Fermi level, and states are counted down to −12 eV, or −17 for Ba 5p and Si 3p. A shell may have gaps between its marks, so its centre is a mean and needn't be a level. Weight in a distant band can pull a mark far out, and the centre too.", "Densities of states are of both spins, and are converged to about 5%, except beside narrow peaks and in dips. Those at the Fermi level are averaged over about 0.1 eV, so beside a steep edge they take in its tail.", "The rest of the states lies in shells that aren't named, such as most elements' outer s, or in no orbital, as between the atoms. Most metals' empty p shells aren't projected on, so their neighbours' counts and shares take in part of that weight.", "The empty d shell of Ba is projected on for the shares, and not for the counts.", "The d shell of Ba is wide enough to take in part of the neighbours' states, so its weight at the Fermi level can be too high.", "These states are calculated without spin–orbit coupling, which would split Ba 5p and Pt 5d."], "values": {"filled_shells": {"Ba 5p": {"electrons_per_atom": 6.0, "centre_eV": -14.42, "lower_mark_eV": -14.6, "upper_mark_eV": -13.0}, "Pt 5d": {"electrons_per_atom": 9.1, "centre_eV": -4.13, "lower_mark_eV": -5.8, "upper_mark_eV": -1.9}, "Si 3p": {"electrons_per_atom": 3.0, "centre_eV": -4.37, "lower_mark_eV": -9.3, "upper_mark_eV": -1.6}}, "states_at_the_fermi_level_per_eV_per_atom": 0.23, "mean_states_per_eV_per_atom_in_ranges_from_the_fermi_level": {"−1.5 to 0 eV": 0.26, "−0.3 to 0 eV": 0.21, "0 to 0.3 eV": 0.33, "0 to 1.5 eV": 0.47}, "shares_at_the_fermi_level_percent": {"Si 3p": 55, "Ba 5d": 22, "Pt 5d": 2, "the rest": 21}, "states_at_the_fermi_level_per_eV_per_atom_of_its_element": {"Ba 5d": 0.34, "Pt 5d": 0.082, "Si 3p": 0.16}}, "structure": {"cell": {"a": 14.69, "c": 17.969}, "sites": [["Ba", "6c", 0, 0, 0.2475], ["Ba", "9d", 0.2376, 0, 0], ["Ba", "9e", 0.7375, 0, 0.5], ["Pt", "9d", 0.7504, 0, 0], ["Si", "6c", 0, 0, 0.0663], ["Si", "6c", 0, 0, 0.4353], ["Si", "9e", 0.249, 0, 0.5], ["Si", "18f", 0.0185, 0.8535, 0.1048], ["Si", "18f", 0.0258, 0.1658, 0.6088], ["Si", "18f", 0.0635, 0.2435, 0.1882], ["Si", "18f", 0.0625, 0.8132, 0.6867], ["Si", "18f", 0.0868, 0.5422, 0.4765], ["Si", "18f", 0.0876, 0.5434, 0.9797]], "relaxed_in": "r²SCAN", "starting_structure": "a guess, made by putting other elements into another crystal's structure, and relaxing or resizing it with learned potentials"}, "ground_state": {"method": "r²SCAN", "program": "our DFT code", "energy_above_hull_meV_per_atom": 0, "magnetic_order": "none"}, "notes_on_the_results": {"notes": ["Within 1.5 eV of the Fermi level the density of states, per eV and atom and averaged over about 0.1 eV, is highest (0.58) at +1.40 eV. Within 1.5 eV of the Fermi level it is lowest (0.12) at −0.40 eV."]}, "run_times": {"this_property": ["Our DFT code, r²SCAN single point with density of states, 2 runs (54 atoms, 4×4×4 k-mesh, 7×7×7 k-mesh for the density of states): 8.0 to 9.1 min each on 16 vCPUs (Intel Xeon).", "Of these, the runs added for the analysis of the shells (methods run: r²SCAN) used 2.1 vCPU-hours.", "Of these, the runs added for the analysis of the Fermi level (methods run: r²SCAN) used 2.4 vCPU-hours.", "A calculation may also rest on runs that weren't added for it."]}}